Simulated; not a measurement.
{"property": "nucleation of a metal on a surface: a small cluster, flat against heaped", "metal": "Al", "atoms": 6, "substrate": "θ-TaN(0001), with a full layer of NH in the places of the next N", "series": ["Al clusters on θ-TaN(0001), with a full layer of NH in the places of the next N, by the number of atoms", "Clusters of 6 atoms on θ-TaN(0001), with a full layer of NH in the places of the next N, by the metal", "Clusters of 6 Al atoms, by the substrate"], "slab": "The slab was cut from the bulk crystal, with 7 atomic layers, and Ta outermost on both sides before its top was covered. The lowest 3 are held at the bulk's places. Its cell has 108 atoms. θ-TaN has the structure of WC, and isn't the usual hexagonal phase, ε. Barrier films are mostly cubic or amorphous. The full, ordered layer is an idealised ending.", "method": "Plane-wave PAW DFT, with a dipole correction, a 3×3 k-mesh and 0.15 eV of Gaussian smearing, from which the energies are extrapolated to none. PBEsol (cutoff 510 eV) chose the structures. r²SCAN+rVV10 (510 eV) and RPBE (510 eV) relaxed those again wherever they give a value, with no wider search. All are on r²SCAN+rVV10's lattice. In the DFT code each final energy had a search for lower electronic states with collinear spins, which doesn't try every magnetic order. There is no spin–orbit, zero-point or thermal term, and no vibrations were calculated. The free atom is in each method's lowest state, which needn't be the real atom's.", "search": "The learned potentials PET-MAD-S v1.6.0 and PET-OMat-S v1.0.0 (with D3) and a third one relaxed 578 random, grown and altered starts, some of them as deep as the lone adatom, and any that split or came within 4.3 Å of its periodic image was dropped. PBEsol at 450 eV on a 2×2 k-mesh shifted off Γ began to relax 37 of their low structures, and went on with 16, of which 6 had the full settings. A potential also chose some of the relaxations' steps, but every structure here ends on DFT's own forces (at most 0.06 eV/Å, or 0.08 in the other relaxed methods).", "definitions": "A cluster is heaped if an atom sits on top of others, or stands over 1.2 Å above one and clearly further from the slab, so an upright one counts. Any other is called flat, and can be tilted, puckered or even three-dimensional. Either may be a saddle. One under which a bond of the slab has parted counts apart, as reacted. Reactions, alloying and defects weren't searched for. But for their difference, the energies are of the lower of flat and heaped, and a positive binding is a gain.", "known_errors": "This method missed our own marks against measurements. In r²SCAN+rVV10, dimers' binding on metals had a median error of 47% (0.09 eV; always guessing the measured median gives 34%), too strong in 6 of 14, with the right sign in 10 of 11 changes over 0.1 eV. Lone atoms' binding, nearly all on metals, had a median error of 26% (0.53 eV; always guessing the measured median gives 15%), too strong in 21 of 26, with the right sign in 48 of 62 changes over 0.1 eV. Whether the flat cluster of six is the lower gave the observed wetting in 50 of 59 pairs, and wrongly said 'wets' in 9 and 'does not wet' in 0, while guessing that metals alone are wetted gets 50. No nitride, silica or passivated face was among these. A search of twice the effort from another seed, on 25 random pairs of this sort, ended over 0.1 eV lower for 8 of 129 structures and as much higher for 1 (by at most 1.2 eV, or 11% of that one's binding against free atoms). It found 6 forms that the first hadn't, and missed 3. With a denser mesh (and a metal one layer thicker) or a wider sheet, the binding per atom of 12 clusters of four against free atoms moved by at most 0.09 eV (2%). Heaped less flat moved by at most 0.11 eV (10% of its mean size), but for one case whose new search missed the lowest heap, by 2.0 eV.", "doubts": ["Some of these results are doubtful; see the notes after them."], "energies_eV": {"heaped less flat, for the whole cluster (positive if flat is lower)": {"PBEsol": -2.88, "r²SCAN+rVV10": -3.66, "RPBE": -3.81}, "binding per atom, against lone adatoms": {"PBEsol": -0.51, "r²SCAN+rVV10": -0.66, "RPBE": -0.39}, "binding of the last atom, against a lone adatom": {"PBEsol": -0.74, "r²SCAN+rVV10": -0.86, "RPBE": -0.57}, "energy per atom over the bulk metal": {"PBEsol": 0.54, "r²SCAN+rVV10": 0.4, "RPBE": 0.58}, "binding per atom, against free atoms": {"PBEsol": 3.27, "r²SCAN+rVV10": 3.34, "RPBE": 2.58}, "binding against two clusters, of 4 and 2 atoms": {"PBEsol": -0.49, "r²SCAN+rVV10": -0.88, "RPBE": -0.03}, "binding against two clusters, of 3 and 3 atoms": {"PBEsol": -0.25, "r²SCAN+rVV10": -0.3, "RPBE": -0.17}}, "agreement_on_the_sign": {"heaped less flat, for the whole cluster (positive if flat is lower)": "all 3 methods agree", "binding per atom, against lone adatoms": "all 3 methods agree"}, "changes_of_form": ["Of the flat structures that PBEsol followed, 6 became heaped, 1 fell apart and 2 came too near its periodic image. So the one that is given may be barely stable, or a saddle."], "reacted_over_the_lowest_intact_in_PBEsol_eV": -2.89, "structures_in_PBEsol": {"surface_cell_ang": [[10.15, 0.0], [-5.07, 8.79]], "flat": {"shape": "three-dimensional", "raised_atoms": 0, "distances_between_neighbours_ang": [2.96, 2.96, 2.97, 2.97, 2.97, 2.97], "each_atom's_nearest_in_the_slab_ang": ["N 2.02, H 2.20, H 2.20, H 2.21", "N 2.03, H 2.20, H 2.20, H 2.21", "N 2.02, H 2.20, H 2.20, H 2.21", "N 1.98, N 2.03, N 2.03, H 2.21, H 2.26, H 2.26", "N 1.98, N 2.03, N 2.03, H 2.21, H 2.26, H 2.26", "N 1.98, N 2.03, N 2.03, H 2.21, H 2.26, H 2.26"], "heights_over_the_clean_slab's_highest_atom_but_H_ang": [1.91, 1.93, 1.92, 1.23, 1.23, 1.23], "largest_move_of_a_slab_atom_but_H_ang": 0.2, "bader_charge_e": 6.1, "atoms'_Hirshfeld_moments_muB": [0.0, 0.0, 0.0, 0.0, 0.0, 0.0], "moment_of_the_cell_muB": 0.0, "work_function_eV": 3.82, "binding_within_the_cluster_lifted_off_and_frozen_eV": 9.22, "binding_of_that_frozen_cluster_to_the_slab_eV": 7.51, "distance_to_its_periodic_image_ang": 4.7, "atoms_from_its_middle_ang": ["Al -1.14 1.97 0.34", "Al -1.14 -1.98 0.36", "Al 2.28 0.00 0.34", "Al 1.62 -2.81 -0.35", "Al -3.24 0.00 -0.35", "Al 1.62 2.81 -0.35"], "nearest_slab_atoms_ang": ["N 0.83 -1.43 -1.52", "N -1.65 0.00 -1.52", "N 0.83 1.43 -1.52", "N -1.65 2.87 -1.40", "N 3.31 0.00 -1.40", "N -1.65 -2.86 -1.40", "N -4.20 -1.42 -1.44", "N 0.87 -4.35 -1.44", "N 3.33 2.93 -1.44", "N 0.87 4.35 -1.44", "N 3.33 -2.92 -1.44", "N -4.20 1.42 -1.44", "H 0.53 0.91 -0.63", "H -1.05 -0.01 -0.63", "H 0.52 -0.91 -0.62", "H -2.08 -3.61 -0.80", "H 4.17 0.00 -0.80", "H -2.08 3.62 -0.80", "H 0.56 -4.79 -0.56", "H -4.43 -1.91 -0.56", "H 0.55 4.79 -0.56", "H 3.87 2.88 -0.56", "H -4.42 1.92 -0.56", "H 3.87 -2.87 -0.56", "Ta -2.54 -1.48 -2.80", "Ta -0.02 -2.94 -2.80", "Ta 2.56 1.46 -2.80", "Ta -0.02 2.94 -2.80", "Ta 2.56 -1.45 -2.80", "Ta -2.54 1.49 -2.80", "Ta 2.55 4.41 -2.79", "Ta -5.09 0.00 -2.79", "Ta 2.55 -4.41 -2.79"]}, "heaped": {"shape": "three-dimensional", "raised_atoms": 3, "distances_between_neighbours_ang": [2.51, 2.52, 2.6, 2.6, 2.62, 2.62], "each_atom's_nearest_in_the_slab_ang": ["N 1.92, N 1.93, N 1.93", "N 1.92, N 1.93, N 1.94", "H 2.42", "H 2.59, H 2.67", "N 1.92, N 1.93, N 1.95, H 2.18", "H 2.90, H 3.20"], "heights_over_the_clean_slab's_highest_atom_but_H_ang": [1.15, 1.15, 3.21, 3.19, 1.16, 3.55], "largest_move_of_a_slab_atom_but_H_ang": 0.2, "bader_charge_e": 4.4, "atoms'_Hirshfeld_moments_muB": [0.0, 0.0, -0.2, -0.3, -0.1, -0.1], "moment_of_the_cell_muB": -0.9, "work_function_eV": 4.05, "binding_within_the_cluster_lifted_off_and_frozen_eV": 10.27, "binding_of_that_frozen_cluster_to_the_slab_eV": 9.34, "distance_to_its_periodic_image_ang": 5.2, "atoms_from_its_middle_ang": ["Al 2.49 -1.61 -1.08", "Al -2.51 -1.60 -1.09", "Al 1.32 -0.51 0.97", "Al -1.30 -0.53 0.96", "Al 0.00 2.67 -1.08", "Al 0.00 1.60 1.31"], "nearest_slab_atoms_ang": ["N 1.63 2.74 -2.09", "N -3.37 -0.22 -2.10", "N 1.71 -3.06 -2.08", "N -0.83 1.30 -2.15", "N 4.16 -1.65 -2.06", "N -3.36 -3.05 -2.05", "N 1.68 -0.21 -2.15", "N -0.88 -1.64 -2.13", "N -0.81 4.15 -2.05", "H -1.04 0.77 -1.27", "H -0.27 -1.58 -1.28", "H 1.30 0.30 -1.31", "H 4.82 -1.62 -1.27", "H -3.68 0.42 -1.35", "H -1.16 4.71 -1.26", "H -3.67 -3.65 -1.27", "H 2.35 2.68 -1.35", "H 1.30 -3.68 -1.35", "Ta -1.69 -0.16 -3.48", "Ta 0.86 1.26 -3.48", "Ta 3.39 -0.16 -3.45", "Ta 0.81 -1.65 -3.48", "Ta -1.69 -3.14 -3.44", "Ta -1.72 2.75 -3.45", "Ta -4.27 -1.65 -3.45", "Ta 3.39 -3.15 -3.44", "Ta 0.86 4.24 -3.44", "H 4.22 1.28 -1.19", "H -3.39 2.74 -1.18"]}, "reacted": {"shape": "planar", "distances_between_neighbours_ang": [2.72, 2.77, 2.86, 2.86, 2.87, 2.88, 2.91, 2.92, 2.92], "each_atom's_nearest_in_the_slab_ang": ["N 2.00, N 2.00, N 2.08, H 2.19", "H 1.88, N 1.97, N 2.02, N 2.03", "N 1.93, H 1.94, N 2.01, N 2.04", "H 1.72, H 1.83, N 1.96, N 1.98, N 1.98", "N 2.00, N 2.03, N 2.08, H 2.20, H 2.27", "H 1.60, N 1.94, N 1.94, N 1.97"], "heights_over_the_clean_slab's_highest_atom_but_H_ang": [1.29, 1.3, 1.24, 1.23, 1.29, 1.2], "slab_bonds_parted": {"H–N": 3}, "largest_move_of_a_slab_atom_but_H_ang": 0.21, "bader_charge_e": 10.38, "atoms'_Hirshfeld_moments_muB": [0.0, 0.0, 0.0, 0.0, 0.0, 0.0], "moment_of_the_cell_muB": 0.0, "work_function_eV": 4.04, "distance_to_its_periodic_image_ang": 5.1, "atoms_from_its_middle_ang": ["Al -3.32 0.07 0.03", "Al -0.82 1.47 0.04", "Al 1.57 2.77 -0.01", "Al 1.66 0.00 -0.02", "Al 1.73 -2.87 0.03", "Al -0.82 -1.44 -0.06"], "nearest_slab_atoms_ang": ["H -1.22 -1.93 1.41", "H 2.21 1.26 1.02", "H 0.08 0.07 0.92", "N 0.81 1.40 -1.15", "N 0.82 -1.44 -1.10", "N -1.65 -0.01 -1.08", "N 3.28 -0.02 -1.11", "N -1.65 2.83 -1.11", "N -1.66 -2.87 -1.12", "N 3.35 -2.95 -1.14", "N -4.23 1.43 -1.13", "N 3.28 2.91 -1.07", "N 0.87 4.33 -1.12", "N 0.87 -4.37 -1.11", "N -4.21 -1.43 -1.10", "H -4.43 1.94 -0.26", "H 3.91 -2.89 -0.28", "H 0.53 4.74 -0.24", "H -1.96 -3.39 -0.28", "H 0.56 -4.80 -0.23", "H -1.97 3.42 -0.32", "H 3.94 0.00 -0.31", "H -4.43 -1.93 -0.23", "H 3.91 2.82 -0.26", "Ta -0.01 2.92 -2.49", "Ta -2.56 1.45 -2.47", "Ta 2.54 1.45 -2.49", "Ta 0.00 -2.96 -2.47", "Ta -2.56 -1.48 -2.47", "Ta 2.54 -1.49 -2.48", "Ta -0.01 -0.02 -2.55", "Ta 2.55 -4.44 -2.47", "Ta -5.12 -0.02 -2.46", "Ta 2.54 4.41 -2.46"]}}, "lone_adatom": {"binding_against_the_free_atom_eV": {"PBEsol": 3.78, "r²SCAN+rVV10": 4.0, "RPBE": 2.96}, "in_PBEsol": {"each_atom's_nearest_in_the_slab_ang": ["N 1.90, N 1.90, N 1.90"], "heights_over_the_clean_slab's_highest_atom_but_H_ang": [1.12], "largest_move_of_a_slab_atom_but_H_ang": 0.16, "bader_charge_e": 1.61, "atoms'_Hirshfeld_moments_muB": [0.5], "moment_of_the_cell_muB": 0.8, "work_function_eV": 3.07}}, "free_atom's_unpaired_electrons": {"PBEsol": 1.0, "r²SCAN+rVV10": 1.0, "RPBE": 1.0}, "bulk_metal_cohesive_energy_eV": {"PBEsol": 3.81, "r²SCAN+rVV10": 3.74, "RPBE": 3.16}, "clean_slab_in_PBEsol": {"work_function_eV": 2.85}, "other_runs": "Those of the lone adatom, the clean slab and the other references are in this pair's record of two atoms, and each smaller cluster's in its own.", "notes_on_the_results": {"doubts": ["The lone adatom is only metastable. A separate search found one that stretches or opens a bond of the surface, and is more strongly bound by 0.87 eV in r²SCAN+rVV10 (18% of its binding) and 0.94 eV in RPBE (24% of its binding).", "With 3, 4, 5 and 6 Al a reacted structure lies lower in PBEsol, so the intact ones that the energies use are only metastable.", "The program questioned the state or energy of the heaped cluster of 5 in r²SCAN+rVV10 (unconfirmed_state), the flat cluster in r²SCAN+rVV10 (unconfirmed_state) and the clean slab in r²SCAN+rVV10 (lower_energy_magnetic_state).", "The clean slab is magnetic in r²SCAN+rVV10, which may be an artefact, and the energies there include whatever of that magnetism the metal quenches."]}, "run_times": ["relaxations with a learned potential, and not DFT, 5 runs (114 atoms): 1 to 33 s each on one shared H100.", "search for a cluster's structures on the learned potential PET-MAD-S v1.6.0 (114 atoms): 711 s on 8 vCPUs (AMD EPYC).", "search for a cluster's structures on the learned potential PET-OMat-S v1.0.0 (114 atoms): 529 s on 8 vCPUs (AMD EPYC).", "PBEsol points of a first look at a cluster, in the DFT code, 4 runs (114 atoms): 97 to 145 s each on 8 vCPUs (AMD EPYC, AMD EPYC 9755).", "PBEsol points of a first look at a cluster (first steps chosen on PET-MAD-S v1.6.0, corrected to them), in the DFT code, 6 runs (114 atoms): 106 to 272 s each on 8 vCPUs (AMD EPYC, AMD EPYC 9755, Intel Xeon).", "PBEsol points of a first look at a cluster (first steps chosen on PET-OMat-S v1.0.0, corrected to them), in the DFT code, 8 runs (114 atoms): 103 to 198 s each on 8 vCPUs (AMD EPYC, AMD EPYC 9755, Intel Xeon).", "PBEsol points that relax a cluster (first steps chosen on PET-OMat-S v1.0.0, corrected to them), in the DFT code, 4 runs (114 atoms): 64 to 1,301 s each on 8 vCPUs (AMD EPYC, AMD EPYC 9755).", "PBEsol points that relax a cluster, in the DFT code (114 atoms): 890 s on 8 vCPUs (AMD EPYC 9755).", "PBEsol points that relax a cluster, with the search for lower states (first steps chosen on PET-MAD-S v1.6.0, corrected to them), in the DFT code, 4 runs (114 atoms): 298 to 969 s each on 32 vCPUs (AMD EPYC, Intel Xeon).", "PBEsol points that relax a cluster, with the search for lower states, in the DFT code (114 atoms): 992 s on 32 vCPUs (AMD EPYC 9755).", "PBEsol points that relax a cluster (first steps chosen on PET-MAD-S v1.6.0, corrected to them), in the DFT code, 2 runs (114 atoms): 140 to 366 s each on 8 vCPUs (AMD EPYC, Intel Xeon).", "search for a cluster's structures at the lone adatom's depth, on the learned potential PET-MAD-S v1.6.0, 3 runs (114 atoms): 236 to 243 s each on 16 vCPUs (AMD EPYC, Intel Xeon).", "search for a cluster's structures at the lone adatom's depth, on the learned potential PET-OMat-S v1.0.0, 3 runs (114 atoms): 171 to 226 s each on 16 vCPUs (AMD EPYC).", "PBEsol points of a first look at a cluster (first steps chosen on PET-MAD-S v1.6.0, corrected to them), in the DFT code, 7 runs (114 atoms): 18 to 60 s each on one H100.", "PBEsol points of a first look at a cluster (first steps chosen on PET-OMat-S v1.0.0, corrected to them), in the DFT code, 10 runs (114 atoms): 16 to 27 s each on one H100.", "PBEsol points that relax a cluster (first steps chosen on PET-MAD-S v1.6.0, corrected to them), in the DFT code, 2 runs (114 atoms): 24 to 31 s each on one H100.", "PBEsol points that relax a cluster (first steps chosen on PET-OMat-S v1.0.0, corrected to them), in the DFT code, 2 runs (114 atoms): 23 to 26 s each on one H100.", "PBEsol points that relax a cluster, with the search for lower states (first steps chosen on PET-MAD-S v1.6.0, corrected to them), in the DFT code (114 atoms): 44 s on one H100.", "r²SCAN+rVV10 points that relax a cluster, with the search for lower states (first steps chosen on PET-MAD-S v1.6.0, corrected to them), in the DFT code (114 atoms): 180 s on one H100.", "RPBE points that relax a cluster, with the search for lower states (first steps chosen on PET-MAD-S v1.6.0, corrected to them), in the DFT code (114 atoms): 70 s on one H100.", "PBEsol single points of a cluster lifted off its slab, with the search for lower states, in the DFT code (6 atoms): 13 s on one H100.", "r²SCAN+rVV10 points that relax a cluster, with the search for lower states, in the DFT code (114 atoms): 4,622 s on 32 vCPUs (Intel Xeon).", "RPBE points that relax a cluster, with the search for lower states, in the DFT code (114 atoms): 639 s on 32 vCPUs (AMD EPYC).", "PBEsol single points of a cluster lifted off its slab, with the search for lower states, in the DFT code (6 atoms): 47 s on 8 vCPUs (AMD EPYC)."]}